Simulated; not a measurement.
{"property": "energy of slip along a plane", "host": "ZnSe", "host_structure": "zinc-blende", "slip": "slip by 1/6[1 1 -2] on (1 1 1), in the glide set, beside an intrinsic fault, as in twinning", "series": ["The slip by 1/6[1 1 -2] on (1 1 1), in the glide set, beside an intrinsic fault, as in twinning in zinc-blende crystals", "Slip in zinc-blende ZnSe"], "definition": "It's the generalised stacking-fault energy: the excess over the perfect crystal, for each unit of area, as the crystal above a plane slips on that below. Its highest value is the unstable fault energy, and isn't a dislocation's Peierls barrier. On the straight path the atoms and the cell relax only along the normal. No atom relaxes along the vector, and the plane keeps its smallest cell, so a lower route may exist.", "method": "r²SCAN, with plane waves and PAW, in a leaning periodic cell of 14 atoms with no vacuum, and one slip plane in its 23 Å. The learned potential PET-MAD mapped 99 shifts, up to 0.8 Å to either side of the straight path. It found no route over 4% lower, and r²SCAN's top fell by under 2% when it was shaken and freed sideways. The plane waves faded out smoothly about a cutoff of 450 eV, with Gaussian smearing of 0.05 eV, and energies are taken to zero width. It was relaxed on 7×7×1 k-points, and its energy is on 12×12×1. The DFT code's search for lower electronic states ran on each final structure, and included magnetic ones. HSE06, PBEsol and LDA repeated the highest points and the end as single points on r²SCAN's structures, at 300, 300 and 300 eV. The structures were scaled by 0.994 for PBEsol and 0.983 for LDA, which brings the pure host to that functional's own volume. HSE06 took the coarser mesh, and its energies add r²SCAN's change from that to the finer one. There is no spin–orbit coupling, and no vibration or temperature. Neighbours are listed out to 2.99 Å, or to 1.22 times the nearest one's distance if that is more.", "known_errors": "The energy of slip hasn't been checked against measurements. Cells half as long again moved six curves' tops by 0.3% on average. A search on a wider grid, with about four times the points, found no lower unbroken path for any of 20 curves drawn at random.", "geometry_r2SCAN": {"vector_in_the_printed_cells_ang": [2.003, 1.157, 0.0], "its_length_ang": 2.313, "gap_between_the_atomic_planes_ang": 0.818}, "straight_path": {"highest_energy_mJ_per_m2": {"r2SCAN": 724, "HSE06": 715, "PBEsol": 760, "LDA": 832}, "agreement": "The methods agree on the sign. They span 117, or 15% of their mean size.", "its_share_of_the_vector": 0.5, "steepest_slope_r2SCAN_GPa": 10.22, "curve_r2SCAN": {"share_of_the_vector": [0.0, 0.1, 0.2, 0.3, 0.4, 0.5, 0.6, 0.7, 0.8, 0.9, 1.0], "energy_mJ_per_m2": [18.8, 146, 376, 570, 687, 724, 685, 567, 372, 144, 18.2], "restoring_stress_GPa": [0.0, 9.17, 9.74, 6.8, 3.3, -0.04, -3.37, -6.83, -9.72, -9.09, 0.0], "expansion_along_the_normal_ang": [0.03, 0.07, 0.15, 0.22, 0.27, 0.28, 0.27, 0.22, 0.14, 0.07, 0.03], "gap_on_the_mesh_eV": [2.34, 2.19, 1.93, 1.71, 1.59, 1.55, 1.6, 1.73, 1.95, 2.21, 2.35], "shortest_distance_across_the_plane_ang": ["Se–Zn 2.45", "Se–Zn 2.37", "Se–Zn 2.33", "Se–Zn 2.32", "Se–Zn 2.31", "Se–Zn 2.31", "Se–Zn 2.31", "Se–Zn 2.32", "Se–Zn 2.34", "Se–Zn 2.37", "Se–Zn 2.46"]}, "at_the_highest_point_r2SCAN": {"on_the_coarser_mesh_mJ_per_m2": 728, "nearest_inequivalent_atoms": [{"element": "Se", "height_ang": -3.83, "neighbours_ang": "1 Zn at 2.448, 3 Zn at 2.456", "bader_charge_e": -0.83}, {"element": "Zn", "height_ang": -3.0, "neighbours_ang": "1 Se at 2.431, 3 Se at 2.456", "bader_charge_e": 0.86}, {"element": "Se", "height_ang": -0.57, "neighbours_ang": "2 Zn at 2.308, 1 Zn at 2.431", "bader_charge_e": -0.85}, {"element": "Zn", "height_ang": 0.57, "neighbours_ang": "2 Se at 2.308, 1 Se at 2.416", "bader_charge_e": 0.82}, {"element": "Se", "height_ang": 2.99, "neighbours_ang": "1 Zn at 2.416, 3 Zn at 2.456", "bader_charge_e": -0.83}, {"element": "Zn", "height_ang": 3.81, "neighbours_ang": "1 Se at 2.443, 3 Se at 2.456", "bader_charge_e": 0.84}], "cell_ang": [[4.007, 0.0, 0.0], [2.003, 3.47, 0.0], [-1.002, -0.578, 23.184]], "atoms_ang": ["Zn 2.003 1.157 0.337", "Se 2.003 1.157 2.779", "Zn 4.007 2.313 3.615", "Se 4.007 2.313 6.063", "Zn 2.003 1.157 6.887", "Se 2.003 1.157 9.318", "Zn 5.009 2.892 10.464", "Se 5.009 2.892 12.879", "Zn 1.002 0.578 13.705", "Se 1.002 0.578 16.148", "Zn 3.005 1.735 16.978", "Se 3.005 1.735 19.420", "Zn 5.009 2.892 20.250", "Se 5.009 2.892 22.692"]}}, "energy_at_the_straight_path's_end_mJ_per_m2": {"r2SCAN": 18.2, "HSE06": 11.5, "PBEsol": 18.4, "LDA": 21.5}, "perfect_crystal_r2SCAN": {"space_group": "F-43m (216)", "unstrained_cell_to_which_the_indices_refer": {"a_ang": 5.667, "b_ang": 5.667, "c_ang": 5.667, "alpha": 90.0, "beta": 90.0, "gamma": 90.0}, "bulk_modulus_at_fixed_shape_and_sites_GPa": 65, "unstrained_gap_eV": 1.88, "atoms": [{"element": "Zn", "neighbours_ang": "4 Se at 2.454", "bader_charge_e": 0.84}, {"element": "Se", "neighbours_ang": "4 Zn at 2.454", "bader_charge_e": -0.84}]}, "run_times": ["r²SCAN relaxation of the perfect crystal, in the DFT code (2 atoms): 9 s on 8 vCPUs (AMD EPYC).", "a search of paths of slip on the learned potential PET-MAD (8 atoms): 31 s on 16 vCPUs (AMD EPYC).", "r²SCAN single points of the perfect crystal, in the DFT code (14 atoms): 277 s on 8 vCPUs (Intel Xeon).", "r²SCAN relaxations and single points along a slip, in the DFT code, 2 runs (14 atoms): 214 to 870 s each on 16 vCPUs (Intel Xeon, Intel Xeon Platinum 8488C).", "HSE06 single points on r²SCAN's structures, in the DFT code (14 atoms): 197 s on 16 vCPUs (Intel Xeon 6975P-C).", "PBEsol search for the perfect crystal's volume, in the DFT code (2 atoms): 4 s on 8 vCPUs (AMD EPYC).", "PBEsol single points on r²SCAN's structures, in the DFT code (14 atoms): 43 s on 16 vCPUs (AMD EPYC 9755).", "LDA search for the perfect crystal's volume, in the DFT code (2 atoms): 4 s on 8 vCPUs (AMD EPYC).", "LDA single points on r²SCAN's structures, in the DFT code (14 atoms): 57 s on 16 vCPUs (Intel Xeon)."]}